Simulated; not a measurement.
{"formula": "Fr2AgCmCl6", "space_group": "Fm-3m", "property": "effective masses", "method": {"name": "r²SCAN+rVV10 without spin–orbit coupling or phonons, as the bare bands' conductivity masses, averaged over each edge's carriers at 300 K", "program": "The DFT code and BoltzTraP2 26.3.1", "known_error": "We have no test on magnets or on bands as narrow as its electrons', whose masses depend strongly on the functional, and whose real carriers often hop as small polarons."}, "notes": ["The distance to the next band is the least at one k-point, among the states within 0.1 eV of the edge.", "A density-of-states mass is that of one band with both spins which would hold as many carriers.", "Spin–orbit coupling splits a degenerate valence top, and in our tests on nine cubic crystals made the holes' density-of-states mass 1.8 times lighter.", "The moments are held in their order, which a real crystal may have lost at 300 K. Another order, even of nearly the same energy, can halve or double a heavy mass.", "Values are capped at 50 mₑ. A heavier mass is only rough, and the interpolation's noise can make it far too light.", "In reality an actinide's 5f bands are much changed by spin–orbit coupling and by correlation, which are left out, so the figures for any edge that is made of them are only a rough guide.", "The remaining notes are on the crystal's structure and ground state.", "Nearly all the compounds of Cm and Fr from which the hull is built are copies of like elements' compounds, so a missing competing phase is likelier than usual.", "The gap of a halide in r²SCAN+rVV10 is typically 25 to 35% too narrow, by our tests.", "With spin–orbit coupling a gap in r²SCAN+rVV10 is usually too narrow, so it needn't be nearer the real one than the gap without.", "r²SCAN+rVV10 can choose the wrong magnetic order, or give one to a crystal that really has none."], "caution": "Some of these results are doubtful; see the notes after them.", "values": {"electron_mass_mₑ": "over 50", "electron_density_of_states_mass_mₑ": 18, "effective_density_of_conduction_states_at_300_K_per_cm3": 1.9e+21, "conduction_bottom_at": "Γ", "distance_to_the_next_conduction_band_of_its_spin_eV": 0.14, "distance_to_the_conduction_bottom_of_the_other_spin_eV": 0.57, "hole_mass_mₑ": 0.84, "hole_density_of_states_mass_mₑ": 4.6, "effective_density_of_valence_states_at_300_K_per_cm3": 2.5e+20, "valence_top_at": "L", "distance_to_the_next_valence_band_of_its_spin_eV": 0.0, "distance_to_the_valence_top_of_the_other_spin_eV": 0.25}, "structure": {"cell": {"a": 10.779}, "sites": [["Fr", "8c", 0.25, 0.25, 0.25], ["Ag", "4a", 0, 0, 0], ["Cm", "4b", 0.5, 0.5, 0.5], ["Cl", "24e", 0.2509, 0, 0]], "relaxed_in": "r²SCAN+rVV10", "starting_structure": "a guess, made by putting other elements into another crystal's structure, with its cell estimated from like compounds, by learned potentials and a fit to DFT's volumes"}, "ground_state": {"method": "r²SCAN+rVV10", "program": "dft", "energy_above_hull_meV_per_atom": 0, "magnetic_order": "ferromagnetic", "kind_of_order_is_decided_in_this_method": false}, "notes_on_the_results": {"notes": ["Electrons, whose edge lies at Γ: 600 mₑ in all directions. Their density-of-states mass, that of one band with both spins which would hold as many carriers as all their valleys do, is 17.8 mₑ. At the edge's own wavevector, the next band of its spin lies 0.18 eV higher. Among the states within 0.1 eV of the edge, that vertical distance falls to about 0.14 eV. The other spin's edge lies about 0.57 eV higher.", "Two bands of one spin meet at the valence top, to within 5 meV.", "HSE06 puts the conduction bottom in the other spin, so the electrons' masses may differ from these.", "The remaining notes are on the crystal's structure and ground state.", "The magnetic order is undecided, since the lowest states are too close to rank with confidence. The spins lie 7.6 Å or more apart and hardly couple, so they would be paramagnetic at all but the lowest temperatures."]}, "run_times": {"this_property": ["r²SCAN+rVV10 single point with band energies, 6 runs (10 atoms, 128 k-points, spin-polarised): from 19 s (bands at 107 k-points) to 2.1 min (bands at 320 k-points) on 16 vCPUs, summing to 5.5 min.", "r²SCAN+rVV10 single point with band energies (10 atoms, 128 k-points, bands at 1 k-point, spin-polarised): 31 s on 4 vCPUs (AMD EPYC).", "BoltzTraP2, band interpolation and Boltzmann transport (10 atoms, 11 bands, 425 irreducible k-points): 17 s on 4 vCPUs (Intel Xeon).", "Together these used 92 vCPU-minutes."]}}